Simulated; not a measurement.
{"formula": "Ba5Sb3F", "space_group": "I4/mcm", "property": "Seebeck coefficient against doping and temperature", "of": {"carriers": "holes"}, "method": {"name": "Boltzmann equation at a constant relaxation time, on HSE06's bands with spin–orbit coupling, as our own script fitted them to its levels and r²SCAN's", "program": "The DFT code and BoltzTraP2 26.3.1", "known_error": "In our tests on 16 doped crystals with gaps under 1 eV in r²SCAN, it missed 66 measured coefficients by 20 μV/K in the median, and nine in ten by under 70. Our checks add no k-points between the lines that a note describes, so a value can occasionally be off by several times what they show, above all where many bands cross near an edge, as in a supercell."}, "notes": ["Each mass is that of one parabolic band with as many holes and the same conductivity or Seebeck coefficient. Those are of the holes alone, and count the undoped crystal's own among them.", "The values without an axis are for grains of all orientations side by side.", "While one sign of carrier conducts, the coefficient depends on how the relaxation time changes with energy, and not on its length. The second set of values has scattering in proportion to the density of states, which in doped crystals missed measurements by more, nearly always falling short, and sometimes had the wrong sign.", "The highest power factor is sought among the dopings of 10¹⁷ to 10²¹ per cm³ that give the coefficient the carriers' own sign, and leave the Fermi level within 0.5 eV of the gap.", "Doping only moves the Fermi level in the static crystal's bands, which is crude at 10²¹ per cm³. Phonon drag and polarons are left out, and whether the crystal can be so doped or so heated isn't calculated.", "The remaining notes are on the crystal's structure and ground state.", "Without spin–orbit coupling, a narrow gap in r²SCAN+rVV10 of a compound of Sb, Te, Hg or Tl can be too wide as well as too narrow.", "With spin–orbit coupling a gap in r²SCAN+rVV10 is usually too narrow, so it needn't be nearer the real one than the gap without."], "caution": "Some of these results are doubtful; see the notes after them.", "structure": {"cell": {"a": 9.401, "c": 15.391}, "sites": [["Ba", "4c", 0, 0, 0], ["Ba", "16l", 0.1532, 0.6532, 0.1426], ["Sb", "4a", 0, 0, 0.25], ["Sb", "8h", 0.3488, 0.8488, 0], ["F", "4b", 0, 0.5, 0.25]], "relaxed_in": "r²SCAN+rVV10", "starting_structure": "a guess, made by putting other elements into another crystal's structure, and relaxing or resizing it with learned potentials"}, "values": {"net_doping_per_cm3": [1e+18, 1e+19, 1e+20, 1e+21], "seebeck_coefficient_microvolt_per_K": {"300 K": [392, 205, 76, 22], "600 K": [503, 309, 144, 36], "900 K": [520, 375, 194, 49]}, "seebeck_coefficient_with_scattering_by_density_of_states_microvolt_per_K": {"300 K": [330, 145, 19, -15], "600 K": [424, 230, 65, -22], "900 K": [458, 291, 110, -18]}, "seebeck_coefficient_by_axis_microvolt_per_K": {"a": {"300 K": [392, 205, 76, 22], "600 K": [503, 309, 144, 36], "900 K": [532, 375, 194, 48]}, "c": {"300 K": [395, 207, 68, 19], "600 K": [501, 306, 141, 36], "900 K": [380, 374, 196, 62]}}, "conductivity_over_relaxation_time_1e18_per_ohm_m_s": {"300 K": [0.071, 0.67, 5.0, 25], "600 K": [0.054, 0.53, 4.3, 22], "900 K": [0.044, 0.41, 3.6, 19]}, "conductivity_over_relaxation_time_by_axis_1e18_per_ohm_m_s": {"a": {"300 K": [0.099, 0.94, 6.9, 34], "600 K": [0.075, 0.73, 6.1, 30], "900 K": [0.061, 0.57, 5.0, 26]}, "c": {"300 K": [0.015, 0.14, 1.1, 5.5], "600 K": [0.011, 0.11, 0.9, 4.8], "900 K": [0.01, 0.086, 0.75, 4.1]}}, "undoped_seebeck_coefficient_microvolt_per_K": {"600 K": -48, "900 K": -49}, "undoped_seebeck_coefficient_with_scattering_by_density_of_states_microvolt_per_K": {"600 K": 99, "900 K": 130}, "undoped_seebeck_coefficient_by_axis_microvolt_per_K": {"a": {"600 K": 72, "900 K": 58}, "c": {"600 K": -661, "900 K": -526}}, "undoped_conductivity_over_relaxation_time_1e18_per_ohm_m_s": {"600 K": 0.00037, "900 K": 0.016}, "undoped_conductivity_over_relaxation_time_by_axis_1e18_per_ohm_m_s": {"a": {"600 K": 0.00046, "900 K": 0.019}, "c": {"600 K": 0.00018, "900 K": 0.0087}}, "undoped_carriers_of_each_sign_per_cm3": {"600 K": 3400000000000000.0, "900 K": 1.9e+17}, "fermi_level_below_the_valence_band_top_eV": {"300 K": [-0.05, 0.02, 0.13, 0.39], "600 K": [-0.17, -0.05, 0.1, 0.37], "900 K": [-0.32, -0.15, 0.05, 0.34]}, "conductivity_mass_in_electron_masses": {"300 K": [0.4, 0.42, 0.57, 1.1], "600 K": [0.52, 0.53, 0.65, 1.3], "900 K": [0.68, 0.69, 0.79, 1.5]}, "seebeck_mass_in_electron_masses": {"300 K": [0.45, 0.47, 0.56, 0.72], "600 K": [0.54, 0.55, 0.62, 0.59], "900 K": [0.61, 0.62, 0.66, 0.55]}, "highest_power_factor_over_relaxation_time_1e10_W_per_m_K2_s": {"300 K": 3.2, "600 K": 9.1, "900 K": 14}, "doping_at_that_power_factor_per_cm3": {"300 K": 3e+19, "600 K": 1e+20, "900 K": 2e+20}, "seebeck_coefficient_at_that_power_factor_microvolt_per_K": {"300 K": 135, "600 K": 129, "900 K": 158}, "gap_of_these_bands_eV": 0.95}, "ground_state": {"method": "r²SCAN+rVV10", "program": "dft", "energy_above_hull_meV_per_atom": 0, "magnetic_order": "none"}, "notes_on_the_results": {"notes": ["The bands are r²SCAN's, corrected by a fit to HSE06's own levels at 34 k-points. Near the edges the fit misses a point that is left out of it by about 7 meV, on average.", "The bands have a gap of 0.95 eV, against a gap of 0.75 eV in r²SCAN with spin–orbit coupling.", "Within 0.3 eV of their top, the valence bands have maxima at Γ (one valley) and at Γ (one valley, 0.23 eV lower).", "The sums count the calculated bands' states within 1.2 eV of the band edges, with BoltzTraP2's limit on the Fermi function's argument (fd._FD_XMAX) set to 60. For the second set, our script finds the mean squared velocity at each energy in bins of 0.005 meV, on up to eight randomly shifted k-meshes.", "BoltzTraP2 interpolated the bands from 1,472 k-points that symmetry leaves distinct, and misses further points near the edges by about 1 meV. The crystal's lattice planes lie up to 8.0 Å apart, so each k-point near a band edge was put on a line of 16 across the zone, at right angles to those planes. As a check, the sums were repeated with lines of half as many, with other random shifts. That changes the given tables of Seebeck coefficients and conductivities by 4% or less, with a coefficient's size taken as at least 86 μV/K and at most 500.", "The undoped crystal's own electrons and holes change the coefficient by 10 μV/K or more up to 10¹⁸ per cm³ at 900 K, and the second set's often at heavier doping and lower temperature too. Those values hang on the gap, and on giving electrons and holes the same relaxation time.", "The undoped values hang on the gap, and the coefficient above all on the assumption that electrons and holes have the same relaxation time. At 600 and 900 K the two sets disagree even in its sign, so the bands alone don't settle it. At 600 K they hold only for a perfect crystal, since a real one's defects can outnumber so few carriers. At 300 K so few carriers cross the gap that they aren't given."]}, "run_times": {"this_property": ["r²SCAN single point, 2 runs (18 atoms): 15 s (16 k-points) and 23 s (75 k-points) on 4 vCPUs (AMD EPYC).", "r²SCAN single point with band energies (18 atoms, 32 k-points, bands at 43 k-points): 17 s on 16 vCPUs (AMD EPYC).", "r²SCAN single point with band energies, 3 runs (18 atoms, 32 k-points): from 22 s (bands at 5 k-points) to 33 s (bands at 13 k-points) on 4 vCPUs (AMD EPYC), summing to 81 s.", "r²SCAN+SOC single point with band energies, 5 runs (18 atoms, 3×3×3 k-mesh): from 23 s (bands at 4 k-points) to 79 s (bands at 56 k-points) on 16 vCPUs (Intel Xeon), summing to 4.5 min.", "Gaussian-process model of a hybrid's correction to the bands, 3 runs: 1 to 2 s each on 4 vCPUs (AMD EPYC), summing to 4 s.", "HSE06+SOC single point with band energies, 5 runs (18 atoms, 2×2×2 k-mesh, bands at 6 k-points, light settings): 2.0 to 3.2 min each on 32 vCPUs (Intel Xeon), summing to 13 min.", "r²SCAN+SOC single point with band energies, 19 runs (18 atoms, 3×3×3 k-mesh): from 3.0 min (bands at 72 k-points) to 18 min (bands at 71 k-points) on 16 vCPUs (Intel Xeon), summing to 1.8 h.", "BoltzTraP2, band interpolation and Boltzmann transport, 2 runs (18 atoms, 16 bands): 9 s (668 irreducible k-points) and 24 s (1,472 irreducible k-points) on 4 vCPUs (AMD EPYC).", "BoltzTraP2, band interpolation and search for valleys (18 atoms, 16 bands, 113 irreducible k-points): 1 s on 4 vCPUs (AMD EPYC).", "Together these used 36 vCPU-hours."]}}